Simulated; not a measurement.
{"property": "cleavage", "host": "SnO2", "host_structure": "rutile-type", "plane": "(1 0 1)", "series": ["The cleavage of rutile-type SnO2", "The cleavage of rutile-type crystals on (1 0 1)"], "definition": "The work of separation is the energy to part the crystal at a cut, per unit area, and so is the sum of the two new faces' energies. The rigid one moves the two sides apart with no atom relaxed, and the traction is its slope with the opening. The cut is the one with the lowest relaxed work that was found in the plane's own cell, and the lowest work also counts any wider cell that was searched. Griffith's toughness is the stress intensity at which a sharp mode-I crack on this plane releases the lowest work, by anisotropic elasticity in plane strain. It is given as a range over the directions of the crack's front. It leaves out lattice trapping and plastic flow, so a ductile metal's real toughness is far higher. The z axis is the plane's normal, so a slab's upper face is (1 0 1).", "method": "r²SCAN in VASP 6.6.1 (a patched build), on 36 atoms that are 15.9 Å thick, in a cell of 4.76 × 5.74 Å, with about 12.5 Å of vacuum once they're apart. The learned potential PET-MAD ranked 21 cuts of the plane's own cell, and searched the lowest for other forms, in 72 relaxations from shakes and bursts of heat. It searched 3 doubled cells likewise, for reconstructions and stepped cuts, in 3050 more. r²SCAN then relaxed the starts that are listed, and every value and structure here is DFT's. No atom was added or removed, and a reconstruction of a longer period would be missed. Forms in which N or O pairs as in a molecule were left out, where there was any other. Proposed forms in which a layer peels off were left out, since in a metastable crystal they begin another phase. So were clean faces on which the search's heat or hard shakes had put an atom on another element's site, or sunk one metal below another, which takes diffusion. The slab's middle, with 8 of its atoms, was held as in the crystal. The rest was relaxed on 8 k-points, and the energy is on 16 k-points, with Gaussian smearing of 0.07 eV and, where its faces differ, a dipole correction. A relaxation had that only if the slab has a gap and its two vacuum levels differ by over 1 eV. The closed cell has the same points in the plane, and its cut was opened by lengthening its third vector. All values are from plane waves to 600 eV and the PAW datasets Sn_d_GW and O_GW_new. Stresses were corrected for the basis's Pulay stress. Moments, parallel on each face, were tried on the atoms that lose bonds, in the rigid cut and in any low slab with a gap under 0.6 eV. A magnetic state is given if it's over 4 meV lower, so where moments are just setting in, a traction can be too high by a few per cent of the peak. PBEsol and r²SCAN+rVV10 repeated the key energies, and the traction at r²SCAN's peak, as single points on its structures, strained to their own lattices, but for r²SCAN+rVV10, which is on r²SCAN's. HSE06 repeated the relaxed work on the unstrained structures and 8 k-points, with r²SCAN's change to the finer mesh added. The other functionals had the starting moments of r²SCAN's magnetic states, and tried no others. Bader's charges are from critic2. Neighbours are listed out to 2.51 Å, or to 1.22 times the nearest one's distance if that is more, and gaps are those on the k-mesh. There is no spin–orbit coupling, zero-point motion or temperature.", "known_errors": "On the cases calculated so far, the main method missed its check against published measurements, most of them taken from abstracts or at second hand: Griffith's toughness was off by 31% (0.18 MPa√m) at the median of 37 measured planes of brittle crystals, and too low in 25, and the order was right in 92% of the pairs whose measurements differ by over 30%. The plane of lowest toughness was one that is seen to cleave most readily in 36 of 47 crystals. In a sample of planes, a finer k-mesh or a thicker slab moved the work by under 1%, but by 3% where a face reconstructs deeply. Single points in a second code, our DFT code, on the same structures gave most works within 2%, and all within about 4%. With dispersion a slab still attracts its images: twice the vacuum raised such functionals' works by up to 0.013 J/m², which is 3% of a layered crystal's. A harder search of the wider cells was then added wherever a wider form competes, except in metallic elements, but such a plane may have a still lower one. The traction is that of the cut of the lowest rigid work, and on the learned potential another cut's peak is over 10% lower in 4% of planes.", "rigid_work_of_separation_J_per_m2": {"r2SCAN": 4.22, "PBEsol": 3.88, "r2SCAN+rVV10": 4.63}, "relaxed_work_of_separation_J_per_m2": {"r2SCAN": 3.46, "PBEsol": 3.14, "r2SCAN+rVV10": 3.87, "HSE06": 3.26}, "agreement_on_the_lowest_work": "The methods span 0.73 J/m², or 21% of their mean size.", "peak_traction_GPa": {"r2SCAN": 35.6, "PBEsol": 33.1, "r2SCAN+rVV10": 36.9}, "agreement_on_the_traction": "The methods span 3.8 GPa, or 11% of their mean size.", "opening_at_the_peak_r2SCAN_ang": 0.45, "Griffith_toughness_r2SCAN_MPa_sqrt_m": [0.99, 1.02], "stiffness_along_the_normal_r2SCAN_GPa": 381, "cut": {"bonds_broken_in_the_cell": "4 Sn–O of 2.07 Å", "outermost_atoms": "2 O on both faces", "gap_between_its_atomic_planes_ang": 1.03, "bonds_broken_per_nm2": 14.6, "rigid_work_per_broken_bond_r2SCAN_eV": 1.8}, "perfect_crystal_r2SCAN": {"space_group": "P4_2/mnm (136)", "conventional_cell_to_which_the_indices_refer": {"a_ang": 4.762, "c_ang": 3.203}, "gap_eV": 1.73, "atoms": [{"element": "O", "neighbours_ang": "3 Sn at 2.065", "bader_charge_e": -1.3}, {"element": "Sn", "neighbours_ang": "6 O at 2.065", "bader_charge_e": 2.6}]}, "rigid_opening_r2SCAN": {"columns": ["opening_ang", "energy_J_per_m2", "traction_GPa", "gap_eV"], "rows": ["0 | 0.0 | 0.03 | 1.73", "0.15 | 0.203 | 23.9 | 1.56", "0.3 | 0.649 | 33.7 | 1.34", "0.45 | 1.177 | 35.6 | 1.12", "0.6 | 1.698 | 33.3 | 0.93", "0.8 | 2.31 | 27.8 | 0.76", "1.05 | 2.907 | 20.3 | 0.65", "1.4 | 3.46 | 12.0 | 0.55", "1.9 | 3.878 | 5.59 | 0.49", "2.6 | 4.11 | 1.83 | 0.52", "3.6 | 4.2 | 0.39 | 0.58", "apart | 4.221 | – | 0.62"]}, "starts_on_the_coarser_mesh_r2SCAN": [{"start": "the rigid cut", "work_J_per_m2": 3.46, "ended": "as the one given"}, {"start": "a shake of the best", "work_J_per_m2": 3.46}], "relaxed_slab_r2SCAN": {"slab_gap_eV": 1.29, "ionisation_energy_of_the_highest_filled_level_which_may_be_a_surface_state_eV": 7.5, "outermost_atoms_of_either_face": [{"element": "O", "depth_ang": 0.0, "moved_outwards_ang": 0.02, "moved_sideways_ang": 0.05, "neighbours_ang": "1 Sn at 1.973, 1 Sn at 2.008", "bader_charge_e": -1.2}, {"element": "Sn", "depth_ang": 0.87, "moved_outwards_ang": -0.04, "moved_sideways_ang": 0.19, "neighbours_ang": "1 O at 1.973, 1 O at 2.008, 1 O at 2.027, 2 O at 2.141", "bader_charge_e": 2.47}, {"element": "O", "depth_ang": 1.57, "moved_outwards_ang": 0.08, "moved_sideways_ang": 0.02, "neighbours_ang": "1 Sn at 2.111, 2 Sn at 2.141", "bader_charge_e": -1.26}], "structure": {"cell_ang": [[4.762, 0.0, 0.0], [0.0, 5.739, 0.0], [0.0, 0.0, 27.4]], "atoms_ang": ["O -3.269 2.769 6.229", "O -3.874 -0.100 6.229", "Sn 0.184 -1.722 7.103", "Sn -2.565 1.147 7.103", "O -1.470 -0.560 7.799", "O -0.912 2.309 7.799", "O -3.304 0.960 8.982", "O -3.839 -1.909 8.982", "Sn -0.034 -3.583 9.713", "Sn -2.347 -0.713 9.713", "O -1.462 -2.378 10.528", "O -0.919 0.492 10.528", "O -3.285 -0.820 11.569", "O -3.858 -3.689 11.569", "Sn 0.000 -5.361 12.378", "Sn -2.381 -2.492 12.378", "O -1.457 -4.153 13.191", "O -0.924 -1.283 13.191", "O -3.305 -2.619 14.222", "O -3.838 -5.488 14.222", "Sn 0.000 -7.149 15.035", "Sn -2.381 -4.279 15.035", "O -1.477 -5.952 15.844", "O -0.904 -3.082 15.844", "O -3.300 -4.394 16.885", "O -3.843 -7.263 16.885", "Sn 0.034 -8.928 17.700", "Sn -2.415 -6.058 17.700", "O -1.458 -7.732 18.432", "O -0.923 -4.862 18.432", "O -3.293 -6.211 19.614", "O -3.851 -9.080 19.614", "Sn -0.184 -10.788 20.310", "Sn -2.197 -7.918 20.310", "O -1.493 -9.541 21.184", "O -0.888 -6.671 21.184"]}}, "run_times": ["r²SCAN relaxation of the crystal, in VASP (6 atoms): 297 s on 16 vCPUs (AMD EPYC).", "a search of cuts and their faces on the learned potential PET-MAD (36 atoms): 249 s on 16 vCPUs (AMD EPYC).", "r²SCAN relaxation of a slab, in VASP (36 atoms): 2,350 s on 32 vCPUs (Intel Xeon).", "r²SCAN relaxation of a slab, from a shake, in VASP (36 atoms): 2,801 s on 32 vCPUs (AMD EPYC).", "r²SCAN single point of the closed cell, in VASP, 2 runs (36 atoms): 132 to 214 s each on 32 vCPUs (AMD EPYC).", "r²SCAN single point of a slab, in VASP, 3 runs (36 atoms): 359 to 2,628 s each on 32 vCPUs (AMD EPYC, Intel Xeon).", "r²SCAN single point of a partly opened cut, in VASP, 10 runs (36 atoms): 134 to 508 s each on 32 vCPUs (AMD EPYC, Intel Xeon).", "PBEsol relaxation of the crystal, in VASP (6 atoms): 64 s on 16 vCPUs (AMD EPYC).", "PBEsol single point of the closed cell, in VASP (36 atoms): 130 s on 32 vCPUs (AMD EPYC).", "PBEsol single point of a slab, in VASP, 2 runs (36 atoms): 244 to 398 s each on 32 vCPUs (AMD EPYC).", "PBEsol single point of a partly opened cut, in VASP (36 atoms): 117 s on 32 vCPUs (Intel Xeon).", "r²SCAN+rVV10 single point of the closed cell, in VASP (36 atoms): 193 s on 32 vCPUs (Intel Xeon).", "r²SCAN+rVV10 single point of a slab, in VASP, 2 runs (36 atoms): 432 to 1,588 s each on 32 vCPUs (AMD EPYC, Intel Xeon).", "r²SCAN+rVV10 single point of a partly opened cut, in VASP (36 atoms): 230 s on 32 vCPUs (AMD EPYC).", "HSE06 single point of the closed cell, in VASP (36 atoms): 8,013 s on 32 vCPUs (AMD EPYC).", "HSE06 single point of a slab, in VASP (36 atoms): 10,881 s on 32 vCPUs (AMD EPYC).", "a search of faces in a wider cell on the learned potential PET-MAD, 6 runs (72 atoms): 1,779 to 6,225 s each on 16 vCPUs (AMD EPYC).", "r²SCAN phonons and stiffness of the unstrained crystal, in VASP (24 atoms): 916 s on 32 vCPUs (AMD EPYC)."]}